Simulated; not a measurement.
{"series": "Selective deposition: TiI₄ [titanium tetraiodide] on a layer of each inhibitor on bare Cu(111)", "what_changes": "the inhibitor", "about": "These values are gathered from the members' own records, and the series may have further members that aren't given here. A pair of members is compared in the methods that have both. The methods disagree on it if two put it in opposite orders, each by more than any stated margin, and it's otherwise too close to tell if one is within that margin. Signs are counted likewise. A percentage is null where the mean size is within the margin. Agreement between methods doesn't show that they're right.", "quantities": [{"quantity": "the whole precursor's adsorption energy on the full layer, in eV", "methods_and_checks": ["Plane-wave PAW DFT on slabs in the DFT code. Learned potentials proposed the structures, r²SCAN+rVV10 converged them, and any other method is a single point on those. Energies have no zero-point terms. Each member has the fastest of its searched reactions, by transition-state theory at 250 °C and 10 Pa, so the sort can change along the series. A product can fall back until its by-product leaves, or until a further step uses it up, which is assumed to take a second. An H atom that splits off an arriving molecule on a metal is assumed not to return. The layer is one packing in a small periodic cell, on an ideal slab, and a missing molecule repeats in every cell. A real layer has a range of gaps, and boundaries and dirt, and can spread aside to make room. A co-reactant can also change it, as by hydrolysing a silane's remaining ligands. So these numbers don't say whether a real film grows. No barrier in a layer has been checked against a measurement. Forty cases on layers were searched again, from another seed and with twice the effort. In r²SCAN+rVV10, 76 bound states moved by 0.06 eV on average (5% of the binding), and three were lower by 0.2 to 0.9 eV. 126 reactions' tops moved by 0.15 eV (13% of their mean distance from the gas's level): 12 were lower by 0.2 to 1.3 eV, and 14 higher by 0.2 to 1.0. So the fastest rate at 250 °C moved over a hundredfold on 17 of 75 faces. Both searches share their potentials and their rules for sites, and can miss the same path. These are calculated steps on ideal slabs, and no forecast of whether or where a film grows, even where the methods agree. A rule that we built on such steps called 22 of 50 published cases of selective deposition rightly (44%), where always saying “no selectivity” gets 25."], "members": [{"member": "BuSH [butanethiol]", "r²SCAN+rVV10": -0.62, "rev-vdW-DF2": -0.56, "optB88-vdW": -0.75}, {"member": "aniline", "r²SCAN+rVV10": -0.47, "rev-vdW-DF2": -0.45, "optB88-vdW": -0.63}], "agreement": {"margin": 0.1, "all methods": {"on_each_member's_sign": {"agree": 2, "disagree": 0}, "on_each_pair's_order": {"agree": 1, "disagree": 0}}, "rev-vdW-DF2 against r²SCAN+rVV10": {"on_each_member's_sign": {"agree": 2, "disagree": 0}, "on_each_pair's_order": {"agree": 1, "disagree": 0}, "mean_difference": 0.04, "mean_absolute_difference_as_percent_of_the_mean_size": 7.3, "mean_absolute_difference_in_changes_between_members_as_percent_of_their_mean_size": 26.7}, "optB88-vdW against r²SCAN+rVV10": {"on_each_member's_sign": {"agree": 2, "disagree": 0}, "on_each_pair's_order": {"agree": 1, "disagree": 0}, "mean_difference": -0.145, "mean_absolute_difference_as_percent_of_the_mean_size": 26.6, "mean_absolute_difference_in_changes_between_members_as_percent_of_their_mean_size": 20.0}}}, {"quantity": "the energy of the fastest reaction's top on the full layer, from the reactants, in eV", "methods_and_checks": ["Plane-wave PAW DFT on slabs in the DFT code. Learned potentials proposed the structures, r²SCAN+rVV10 converged them, and any other method is a single point on those. Energies have no zero-point terms. Each member has the fastest of its searched reactions, by transition-state theory at 250 °C and 10 Pa, so the sort can change along the series. A product can fall back until its by-product leaves, or until a further step uses it up, which is assumed to take a second. An H atom that splits off an arriving molecule on a metal is assumed not to return. The layer is one packing in a small periodic cell, on an ideal slab, and a missing molecule repeats in every cell. A real layer has a range of gaps, and boundaries and dirt, and can spread aside to make room. A co-reactant can also change it, as by hydrolysing a silane's remaining ligands. So these numbers don't say whether a real film grows. No barrier in a layer has been checked against a measurement. Forty cases on layers were searched again, from another seed and with twice the effort. In r²SCAN+rVV10, 76 bound states moved by 0.06 eV on average (5% of the binding), and three were lower by 0.2 to 0.9 eV. 126 reactions' tops moved by 0.15 eV (13% of their mean distance from the gas's level): 12 were lower by 0.2 to 1.3 eV, and 14 higher by 0.2 to 1.0. So the fastest rate at 250 °C moved over a hundredfold on 17 of 75 faces. Both searches share their potentials and their rules for sites, and can miss the same path. These are calculated steps on ideal slabs, and no forecast of whether or where a film grows, even where the methods agree. A rule that we built on such steps called 22 of 50 published cases of selective deposition rightly (44%), where always saying “no selectivity” gets 25."], "members": [{"member": "BuSH [butanethiol]", "note": "[C₄H₉S]* + TiI₄ → I* + [C₄H₉S]TiI₃, where the inhibitor's group is in square brackets. Its top is a constrained structure, and no saddle. Somewhere on its path other bonds changed too, or an inhibitor was pushed up.", "r²SCAN+rVV10": 2.02, "rev-vdW-DF2": 1.7, "optB88-vdW": 1.39}, {"member": "aniline", "note": "TiI₄ → TiI₃* + I*. Its top is a constrained structure, and no saddle. The single point of the reaction's top lies 0.06 eV below the run that made its structure, so the two are probably in different electronic states.", "rev-vdW-DF2": 3.76, "optB88-vdW": 3.61}]}, {"quantity": "the whole precursor's adsorption energy on the layer with one molecule missing, in eV", "methods_and_checks": ["Plane-wave PAW DFT on slabs in the DFT code. Learned potentials proposed the structures, r²SCAN+rVV10 converged them, and any other method is a single point on those. Energies have no zero-point terms. Each member has the fastest of its searched reactions, by transition-state theory at 250 °C and 10 Pa, so the sort can change along the series. A product can fall back until its by-product leaves, or until a further step uses it up, which is assumed to take a second. An H atom that splits off an arriving molecule on a metal is assumed not to return. The layer is one packing in a small periodic cell, on an ideal slab, and a missing molecule repeats in every cell. A real layer has a range of gaps, and boundaries and dirt, and can spread aside to make room. A co-reactant can also change it, as by hydrolysing a silane's remaining ligands. So these numbers don't say whether a real film grows. No barrier in a layer has been checked against a measurement. Forty cases on layers were searched again, from another seed and with twice the effort. In r²SCAN+rVV10, 76 bound states moved by 0.06 eV on average (5% of the binding), and three were lower by 0.2 to 0.9 eV. 126 reactions' tops moved by 0.15 eV (13% of their mean distance from the gas's level): 12 were lower by 0.2 to 1.3 eV, and 14 higher by 0.2 to 1.0. So the fastest rate at 250 °C moved over a hundredfold on 17 of 75 faces. Both searches share their potentials and their rules for sites, and can miss the same path. These are calculated steps on ideal slabs, and no forecast of whether or where a film grows, even where the methods agree. A rule that we built on such steps called 22 of 50 published cases of selective deposition rightly (44%), where always saying “no selectivity” gets 25."], "members": [{"member": "BuSH [butanethiol]", "r²SCAN+rVV10": -0.94, "rev-vdW-DF2": -0.77, "optB88-vdW": -1.05}, {"member": "aniline", "r²SCAN+rVV10": -0.47, "rev-vdW-DF2": -0.44, "optB88-vdW": -0.64}], "agreement": {"margin": 0.1, "all methods": {"on_each_member's_sign": {"agree": 2, "disagree": 0}, "on_each_pair's_order": {"agree": 1, "disagree": 0}}, "rev-vdW-DF2 against r²SCAN+rVV10": {"on_each_member's_sign": {"agree": 2, "disagree": 0}, "on_each_pair's_order": {"agree": 1, "disagree": 0}, "mean_difference": 0.1, "mean_absolute_difference_as_percent_of_the_mean_size": 14.2, "mean_absolute_difference_in_changes_between_members_as_percent_of_their_mean_size": 29.8}, "optB88-vdW against r²SCAN+rVV10": {"on_each_member's_sign": {"agree": 2, "disagree": 0}, "on_each_pair's_order": {"agree": 1, "disagree": 0}, "mean_difference": -0.14, "mean_absolute_difference_as_percent_of_the_mean_size": 19.9, "mean_absolute_difference_in_changes_between_members_as_percent_of_their_mean_size": 12.8}}}, {"quantity": "the energy of the fastest reaction's top on the layer with one molecule missing, from the reactants, in eV", "methods_and_checks": ["Plane-wave PAW DFT on slabs in the DFT code. Learned potentials proposed the structures, r²SCAN+rVV10 converged them, and any other method is a single point on those. Energies have no zero-point terms. Each member has the fastest of its searched reactions, by transition-state theory at 250 °C and 10 Pa, so the sort can change along the series. A product can fall back until its by-product leaves, or until a further step uses it up, which is assumed to take a second. An H atom that splits off an arriving molecule on a metal is assumed not to return. The layer is one packing in a small periodic cell, on an ideal slab, and a missing molecule repeats in every cell. A real layer has a range of gaps, and boundaries and dirt, and can spread aside to make room. A co-reactant can also change it, as by hydrolysing a silane's remaining ligands. So these numbers don't say whether a real film grows. No barrier in a layer has been checked against a measurement. Forty cases on layers were searched again, from another seed and with twice the effort. In r²SCAN+rVV10, 76 bound states moved by 0.06 eV on average (5% of the binding), and three were lower by 0.2 to 0.9 eV. 126 reactions' tops moved by 0.15 eV (13% of their mean distance from the gas's level): 12 were lower by 0.2 to 1.3 eV, and 14 higher by 0.2 to 1.0. So the fastest rate at 250 °C moved over a hundredfold on 17 of 75 faces. Both searches share their potentials and their rules for sites, and can miss the same path. These are calculated steps on ideal slabs, and no forecast of whether or where a film grows, even where the methods agree. A rule that we built on such steps called 22 of 50 published cases of selective deposition rightly (44%), where always saying “no selectivity” gets 25."], "members": [{"member": "BuSH [butanethiol]", "note": "[C₄H₉S]* + TiI₄ → I* + [C₄H₉S]TiI₃, where the inhibitor's group is in square brackets. Its top is a constrained structure, and no saddle.", "r²SCAN+rVV10": 0.61, "rev-vdW-DF2": 1.21, "optB88-vdW": 0.96}, {"member": "aniline", "note": "TiI₄ → TiI₃* + I*.", "r²SCAN+rVV10": 0.21, "rev-vdW-DF2": 0.5, "optB88-vdW": 0.25}], "agreement": {"margin": 0.1, "all methods": {"on_each_member's_sign": {"agree": 2, "disagree": 0}, "on_each_pair's_order": {"agree": 1, "disagree": 0}}, "rev-vdW-DF2 against r²SCAN+rVV10": {"on_each_member's_sign": {"agree": 2, "disagree": 0}, "on_each_pair's_order": {"agree": 1, "disagree": 0}, "mean_difference": 0.445, "mean_absolute_difference_as_percent_of_the_mean_size": 108.5, "mean_absolute_difference_in_changes_between_members_as_percent_of_their_mean_size": 77.5}, "optB88-vdW against r²SCAN+rVV10": {"on_each_member's_sign": {"agree": 2, "disagree": 0}, "on_each_pair's_order": {"agree": 1, "disagree": 0}, "mean_difference": 0.195, "mean_absolute_difference_as_percent_of_the_mean_size": 47.6, "mean_absolute_difference_in_changes_between_members_as_percent_of_their_mean_size": 77.5}}}]}